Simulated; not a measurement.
{"film": "amorphous In–Ga–Zn oxide (In:Ga:Zn = 4:2:3)", "defect": "one F in place of an O", "series": "F atoms in place of O in amorphous In–Ga–Zn oxide (In:Ga:Zn = 4:2:3), from site to site", "method": "Plane-wave PAW DFT in our DFT code, at the one k-point (¼, ¼, ¼) and at the film's own fixed lattice. r²SCAN found the structures, with the middle of a smooth cutoff at 330 eV in the searches and then at 540 eV. HSE06, DD-PBE0 and HISS are single points at those structures, at 510 eV. DD-PBE0 has 1/ε∞ = 0.267 of exact exchange, by the film's calculated ε∞, and HISS is a double range-separated hybrid. An even number of electrons was relaxed without spin, and then tested for a lower magnetic state in r²SCAN, but not in the hybrids. \"HSE06, relaxed\" is no single point, but has each structure converged again in HSE06. At each charge DFT relaxed starting structures about the site. Where a first round of those gave a form of the wanted sort, with an even number of electrons, a learned potential proposed more. The lowest form of that sort was taken, which needn't be the lowest in the cell. Where hops were searched, it then settled, step by step, into any lower minimum that it reaches with its charge kept, either over less than 0.2 eV or, if that minimum is no hop away, by a way no higher than its lowest hop. The film wasn't annealed about it. At +1 it's the ion F⁻ at the chosen O's site, or within 2.5 Å of it. At −1, r²SCAN searched for a form that traps two further electrons on metals, of which one lies within 4.2 Å of that site or of the ion. Where there is none, or the level (+1/−1) lies over the conduction edge, it's a shallow donor as far as this search shows, and any such trap is at most metastable. Its starts had the ion at or beside its site, so that form and level are for an ion that has had no time to diffuse away. Parting into a neutral vacancy and a distant ion is often lower, and is estimated apart, where both were calculated. That adds the vacancy's formation energy to that of the added ion that is its cell's lowest in r²SCAN, with no interaction or barrier. Charge 0 wasn't searched, since all three traps of one electron that we tested gave it to the band in a larger cell. A hop moves the defect by over 1.5 Å, or changes which anions are bonded to each other. It keeps its charge all the way, and in r²SCAN has a barrier back of at least 0.15 eV. Ways on which the charge leaves for a band weren't aimed at, and don't count. A move of under 2.5 Å counts only if the ion both loses a metal and gains one. Changing places with an O was hardly searched. A hop may only cross the void that it's in, and leaving that can take several times as much, so the lowest doesn't show how mobile it is. Its hops were aimed at places between the film's atoms. Most leave its own site vacant, though an O may move in. Those by way of a second vacancy, which may be far lower, weren't searched. A hop's barrier is r²SCAN's highest saddle over the start, with no zero-point energy or correction for images. Where it has several, those within 0.1 eV of that one were tested too, and some lower ones, as where its prefactor is large. Its rate adds the waiting time over any of them that lengthens the wait by a quarter or more in some method. An untested one may still be the slowest. A rate is along that one way, and counts no time in any minimum but the start. A hop's end may fall further. A single hop may be undone, so these aren't the activation energies of diffusion. Climbing-image nudged elastic bands (NEBs) ran towards the likeliest neighbouring minima. A saddle was sought at each hump, and any that converged was relaxed down both sides, until saddles, or NEBs with no hump, joined the two ends, or a few rounds had run. The lowest hops found are given, with each sort of end in turn. Rates are from harmonic transition-state theory with quantum modes and no thermal expansion, times Skodje and Truhlar's tunnelling factor for a parabolic barrier. A prefactor is one saddle's rate divided by exp(−barrier/kT), so it includes the zero-point energy, which the barrier leaves out. Every method's rate has r²SCAN's prefactor, in which any other mode within 15 cm⁻¹ of zero counts as 15. The modes are the whole cell's, at the lower cutoff. Structures and charges are r²SCAN's. A way that was still unjoined after a few rounds of NEBs was dropped, unless those put it under every joined hop, in which case more were run. In, Ga and Zn count as bonded to O, F or N within 2.65, 2.35 and 2.5 Å, and to Cl within 0.35 more. Two anions are bonded within 2.1 Å, or 2.3 with Cl. A metal's count of O leaves out an added O₂. Its bond to O is broken or made if it passes that length by 0.15 Å on both sides.", "film's_making": "The film is modelled by 6 cubic, periodic and stoichiometric cells of 168 atoms, with no surface and no hydrogen of their own. A learned potential cooled each from a melt, at 10 K/ps from 1,900 to 700 K, at no pressure. 2 more of this film's cells were dropped for beginning to crystallise. r²SCAN relaxed the cells to zero pressure, though a cube keeps a shear stress of about 1 GPa, and aged them: it put a vacancy (neutral, and +2) or a proton at each O, or a hydride beside each metal atom, relaxed, undid that and relaxed again, and kept any form that was over 0.04 eV lower with no O–O or metal–metal bond. A wider search can still find lower ones. A sputtered or ALD film isn't made so, and its structure may differ.", "known_errors": "At 14 sites of seven such defects in two compositions, r²SCAN's search was repeated with about twice the starts and paths. Two, of F and Cl in an O's place, found lower starts and hadn't ended. Of the others' 14 lowest barriers, eight stayed within 0.05 eV, and six fell, by 3 to 23%, so a lower hop is often missed. Converged again in cells four times as large, in r²SCAN at the lower cutoff, 13 barriers moved by 0.06 eV (root mean square; 4% of their mean), and one of them by about 20%. Another, which moves 26 atoms, didn't converge there. At the same structures, 94 r²SCAN barriers, none of them O₂'s, differed in VASP by 0.05 eV (root mean square; 4% of their mean), and the oxide ion's by 9%. Against the RPA at the same structures, 131 barriers of F, Cl, N₂ and the oxide ion differed by 8% in r²SCAN, 4% in HSE06, 5% in DD-PBE0 and 14% in HISS (root mean squares, over their mean of 1.3 eV). These defects' prefactors weren't tested, and nor was the harmonic approximation.", "lab_check": "We know of no measured barrier or rate that is surely this defect's, so these values are unchecked.", "cell": {"atoms": "In32 Ga16 Zn24 O96", "side_Å": 12.91, "film's_density_g/cm³": 6.04}, "site": "cell 5, site 96 (In2Ga), an O that was chosen at random, apart from its cell's others", "charges": [{"charge": "+1", "start": {"it_is": "a fluoride ion", "its_anions": [{"atom": "F", "its_metals_(and_how_many_O_each_has)": "Ga at 2.00 Å (4 O), In at 2.20 Å (5 O), In at 2.35 Å (5 O)", "Bader_charge_e": -0.8}]}, "search": "18 relaxations at neighbouring places, 16 NEBs and 11 saddles, some of which may be the same", "hops": [{"hop": "F moves to another place", "its_move_Å": 3.76, "its_metals": {"kept": "none", "lost": "In2Ga", "gained": "InGaZn"}, "from_its_site_at_the_start_and_the_end_Å": [0.2, 3.6], "an_O_ends_within_1_Å_of_where_it_was": false, "saddles_on_the_way": 4, "at_the_highest": "a rearrangement on the way", "film's_change": {"furthest_move": "F by 3.76 Å", "move_over_0.5_Å": "1 F, 2 O and 2 Ga", "bonds_broken": "1 In–O, 1 Ga–O and 2 Zn–O", "bonds_made": "2 In–O, 2 Ga–O and 1 Zn–O"}, "saddle": {"its_unstable_mode_moves_most": "Zn", "its_anions": [{"atom": "F", "its_metals_(and_how_many_O_each_has)": "Zn at 1.95 Å (3 O), Ga at 2.25 Å (4 O), In at 2.38 Å (6 O)", "Bader_charge_e": -0.8}], "moving_O's_metals": "Zn at 1.99 Å (4 O), In at 2.07 Å (6 O), In at 2.11 Å (5 O)", "atoms_within_3.5_Å_of_the_moving_O_xyz": "O 0.00 0.00 0.00; Zn -0.96 -1.04 1.40; In 1.91 -0.21 0.78; In 0.27 -0.38 -2.06; O 2.17 0.42 -1.47; Zn -0.22 2.67 0.06; F 1.33 2.08 1.08; O 0.78 -1.92 1.85; O -2.71 -0.57 0.75; O -1.80 -0.03 -2.25; O -1.49 2.40 1.43; Ga -2.85 -0.99 -1.02; O -0.66 -0.07 3.20; O 0.33 -2.40 -2.37; Zn -3.07 1.33 1.03", "imaginary_wavenumber_cm⁻¹": 94}, "end": {"it_is": "a fluoride ion", "its_anions": [{"atom": "F", "its_metals_(and_how_many_O_each_has)": "Zn at 2.02 Å (3 O), Ga at 2.15 Å (4 O), In at 2.48 Å (6 O)", "Bader_charge_e": -0.81}]}, "end_over_the_start_eV": {"r²SCAN": 1.67, "HSE06": 1.71, "DD-PBE0": 1.72, "HISS": 1.83, "HSE06, relaxed": 1.7}, "barrier_eV": {"r²SCAN": 2.08, "HSE06": 2.14, "DD-PBE0": 2.15, "HISS": 2.29, "HSE06, relaxed": 2.13}, "barrier's_range_across_methods": {"eV": 0.21, "percent_of_their_mean": 10}, "zero-point_change_eV": -0.04, "other_saddles_that_slow_it": [{"over_r²SCAN's_highest_eV": {"r²SCAN": -0.07, "HSE06": -0.09, "DD-PBE0": -0.09, "HISS": -0.12}, "imaginary_wavenumber_cm⁻¹": 45, "zero-point_change_eV": -0.03, "prefactor_THz": {"100 °C": 180.0, "250 °C": 180.0, "400 °C": 180.0}}], "rates": {"100 °C": {"prefactor_THz": 240.0, "log10_of_the_rate_per_second": {"r²SCAN": -13.8, "HSE06": -14.5, "DD-PBE0": -14.7, "HISS": -16.5, "HSE06, relaxed": -14.5}, "range_in_decades": 2.8}, "250 °C": {"prefactor_THz": 240.0, "log10_of_the_rate_per_second": {"r²SCAN": -5.8, "HSE06": -6.3, "DD-PBE0": -6.5, "HISS": -7.7, "HSE06, relaxed": -6.3}, "range_in_decades": 1.9}, "400 °C": {"prefactor_THz": 230.0, "log10_of_the_rate_per_second": {"r²SCAN": -1.3, "HSE06": -1.7, "DD-PBE0": -1.9, "HISS": -2.8, "HSE06, relaxed": -1.7}, "range_in_decades": 1.5}}, "notes": ["Its rates count the other saddle given too, while the barrier and the prefactor beside them are those of r²SCAN's highest alone. A height over it is from single points at both saddles, as the search left them, with spin tested only at a narrow gap. Relaxed HSE06 takes HSE06's."]}], "barriers_of_the_other_hops_that_were_found,_in_r²SCAN_at_the_lower_cutoff_eV": [2.23, 3.08]}], "note_on_the_runs": "A run of rough relaxations has up to four, with the time of all and the steps of the longest.", "run_times": ["rough r²SCAN relaxations of a search, in our DFT code, 5 runs (168 atoms): 484 to 1,814 s each on 4 vCPUs (AMD EPYC, Intel Xeon).", "rough r²SCAN bands, with their saddles and descents, in our DFT code, 16 runs (168 atoms): 231 to 4,804 s each on 4 vCPUs (AMD EPYC, Intel Xeon).", "r²SCAN saddle search and single point, in our DFT code (168 atoms): 204 s on 8 vCPUs (AMD EPYC).", "single points in HSE06, DD-PBE0, HISS, with the search for lower states, in our DFT code (168 atoms): 56 s on one H100.", "HSE06 saddle search and single point, in our DFT code (168 atoms): 1,937 s on 16 vCPUs (Intel Xeon).", "r²SCAN relaxation and single point, in our DFT code (168 atoms): 200 s on 8 vCPUs (AMD EPYC).", "single points in HSE06, DD-PBE0, HISS, with the search for lower states, in our DFT code (168 atoms): 1,836 s on 16 vCPUs (Intel Xeon).", "HSE06 relaxation and single point, in our DFT code (168 atoms): 25 s on one H100.", "the whole cell's rough r²SCAN force constants, by finite differences, in our DFT code, 3 runs (168 atoms): 209 to 239 s each on one H100.", "single points in r²SCAN, HSE06, DD-PBE0, HISS, with the search for lower states, in our DFT code, 2 runs (168 atoms): 42 to 51 s each on one H100."]}